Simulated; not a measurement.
{"material": "P-3m1 NiTe₂(0001) on R-3m MgAl₂Se₄(0001)", "family": "metals on semiconductors and insulators", "design": {"substrate": "MgAl2Se4", "film": "NiTe2", "fit": 1}, "method": "One abrupt interface between two stoichiometric slabs in vacuum, at 0 K, with the film strained to the substrate. Indices are on the axes of each space group's standard setting. Each crystal was relaxed beforehand in r²SCAN+rVV10 in VASP. The learned potential PET-MAD ranked its faces and endings, and with D3 chose the arrangement, and but for magnetic metals and some other magnets set the film's thinning and inner displacements and each slab's far face, which DFT holds as they are. r²SCAN+rVV10 in our DFT code (PAW, 480 eV, dipole correction) relaxed up to 6 Å on each side of the interface, and the same atoms of each slab alone, for up to three pairs of endings. The values are those of the pair with the highest work of separation less the cost of its two cuts, which is the potential's less what the bare slabs gain in DFT. Band edges are those of the unstrained bulk crystals in HSE06, plus any spin–orbit shift from r²SCAN in VASP, lined up by the atoms' potentials in each slab's middle, and followed to the interface along any field there.", "check_against_measurements": {"summary": "The barriers were compared with published measurements on 249 pairs, whatever face was measured and with a pair's two barriers related by its measured gap, and were 0.45 eV off for electrons and 0.53 for holes (root mean square), with the largest misses on wide gaps. Their differences between two substrates under one metal beat predicting none, though for electrons only narrowly without the gaps of over 5 eV, but those between two metals on one substrate didn't: they were 0.44 eV off against 0.38, though 70% of those measured at 0.2 eV or more had the right sign. The works were compared with those of 62 pairs, mostly from liquid drops on ceramics or glass and then raised by 28% (the median by which the solid metals' calculated surface energies exceed their liquids' measured surface tensions), and were 0.76 J/m² too high on average, most of all on nitrides, SiC and diamond, and their differences were worse than predicting none (1.04 against 0.54 J/m²). The dipole is unchecked. Where two metals' barriers were calculated to differ by 0.65 eV or more, the measured difference was typically a third of that, so a ranking of metals is the calculation's, and may not hold in real contacts. The 25 electron barriers that were calculated at 0.6 eV or less, with 1.5 eV or more for holes, were 0.5 eV too low on average. About a fifth of the library was added after this comparison: most of its magnets, ordered alloys and semimetals, every crystal of over 24 atoms, and those with Pr, Nd or a noble gas. Eleven electron barriers with those metals, seven of them Cr's, were then 0.77 eV off, or 0.43 without Cr on BN, which was 2.2 eV too low. Three more were stopped unfinished.", "properties": {"electron barrier": {"bar": "missed, with an error in a change of substrate of 0.63 eV, against a bar of 0.40 and 1.31 for predicting no change", "least_change_taken_as_resolved": "0.65 eV"}, "hole barrier": {"bar": "missed, with an error in a change of substrate of 0.80 eV, against a bar of 0.40 and 1.71 for predicting no change", "least_change_taken_as_resolved": "0.8 eV"}}, "failed": {"a barrier's change between two metals on one substrate": "an error of 0.44 eV, against a bar of 0.40 and 0.38 for predicting no change", "work of separation": "an error in a change of 1.04 J/m², against a bar of 0.45 and 0.54 for predicting no change"}}, "known_limit": "Against measurements of liquid metals on crystals with a gap, this method's works of separation did worse than predicting no change. They are those of ideal, clean faces, and can be many times the measured ones, above all on diamond, SiC and nitrides. Our DFT code often warns that a k-mesh, which is shifted off Γ, lacks the crystal's symmetry. For 107 bulk crystals with that warning, the HSE06 gaps were within 0.1 eV of VASP's. Its effect on the slabs is untested.", "warnings": ["Nothing tests how far the two crystals would react in time, or whether this interface could be grown. Other faces, endings or oxygen contents can give very different values."], "substrate": {"formula": "MgAl2Se4", "space_group": "R-3m", "lattice_lengths_A": [3.874, 3.874, 38.571], "face": "(0001)", "cells_in_the_ending": 1, "outer_planes_before_relaxing": "Se, Al at 1.1 Å", "on_the_relaxed_bare_face": "each element's outermost atom lies at a depth of 0.0 Å for Se, 1.1 Å for Al and 4.8 Å for Mg", "hse06_gap_eV": 1.96, "r2scan_rvv10_gap_without_spin_orbit_coupling_eV": 1.75, "spin_orbit_coupling_included": true, "bare_ionisation_energy_eV": 5.38, "bare_electron_affinity_eV": 3.42}, "film": {"formula": "NiTe2", "space_group": "P-3m1", "lattice_lengths_A": [3.849, 3.849, 5.288], "face": "(0001)", "cells_in_the_ending": 1, "outer_planes_before_relaxing": "Te, Ni at 1.3 Å, Te at 2.6 Å", "on_the_relaxed_bare_face": "each element's outermost atom lies at a depth of 0.0 Å for Te and 1.3 Å for Ni", "note": "The lattice lengths are the unstrained crystal's, and the bare levels the strained film's.", "bare_work_function_eV": 4.69}, "fit": "1 cell of NiTe₂(0001) on 1 of MgAl₂Se₄(0001), with [1-210] along [1-210], in 13.0 Å² and 23 atoms; the film is strained by +0.7% and +0.7% in the plane and −0.9% along its normal", "values": {"electron_barrier_eV": 1.03, "hole_barrier_eV": 0.93, "work_of_separation_J_per_m2": 0.27, "shortest_distance_across_A": 3.92, "interface_dipole_eV": 0.23}, "standard_errors": {}, "definitions": {"electron_barrier_eV": "The substrate's conduction edge less the Fermi level.", "hole_barrier_eV": "The Fermi level less the substrate's valence edge.", "work_of_separation_J_per_m2": "The energy to part the interface into two relaxed slabs, with the film still strained.", "shortest_distance_across_A": "The shortest distance between an atom of the substrate and one of the film.", "interface_dipole_eV": "How far joining raises the film's levels against the substrate's, from where a common vacuum level puts them."}, "search": ["the learned potential PET-MAD, with D3's dispersion, relaxed 32 placings, and has a work of separation of 0.31 J/m² for this one", "MgAl₂Se₄ ends, before relaxing and in one cell of its face, in Se, Al at 1.1 Å", "NiTe₂ ends, before relaxing and in one cell of its face, in Te, Ni at 1.3 Å, Te at 2.6 Å"], "other_endings": [], "bonding": "shortest distance across 3.92 Å (Te–Se, the film's atom first); contacts within 1.17 times their covalent radii and 0.7 Å of both atoms' shortest: none", "structure": {"cell_A": [[3.874, 0.0, 0.0], [-1.937, 3.355, 0.0], [0.0, 0.0, 51.84]], "symbols": "Se Al Se Mg Se Al Se Se Al Se Mg Se Al Se Te Ni Te Te Ni Te Te Ni Te", "substrate_atoms": 14, "positions_from_the_learned_potential_A": [[1.94, 1.1, 6.56], [0.0, 2.22, 7.62], [0.0, 2.24, 9.9], [1.94, 1.12, 11.34], [1.94, 3.36, 12.77], [-0.0, 0.0, 15.05], [1.94, 1.12, 16.11], [1.94, 3.36, 19.42], [1.94, 1.12, 20.48], [1.94, 1.12, 22.76], [0.0, 0.0, 24.19], [-0.0, 2.23, 25.63], [0.0, 2.23, 27.92], [1.94, 3.35, 28.97], [-1.93, 3.35, 45.28], [1.95, 1.12, 43.97], [0.01, 2.23, 42.7], [0.01, 0.0, 39.99], [1.94, 1.12, 38.7], [0.01, 2.24, 37.4], [-1.93, 3.35, 34.69], [1.94, 1.11, 33.41], [0.01, 2.23, 32.13]], "relaxed_positions_A": [[1.94, 1.1, 6.56], [0.0, 2.22, 7.62], [0.0, 2.24, 9.9], [1.94, 1.12, 11.34], [1.94, 3.36, 12.77], [0.0, 0.0, 15.05], [1.94, 1.12, 16.11], [1.94, 3.36, 19.42], [1.94, 1.12, 20.48], [1.94, 1.12, 22.76], [0.0, 0.0, 24.19], [0.0, 2.24, 25.62], [-0.0, 2.24, 27.9], [1.93, 3.36, 28.95], [-1.88, 3.33, 45.31], [1.99, 1.09, 44.0], [0.05, 2.21, 42.73], [0.05, -0.02, 40.02], [1.98, 1.1, 38.73], [0.05, 2.21, 37.44], [-1.95, 3.36, 34.73], [1.93, 1.12, 33.45], [-0.01, 2.24, 32.17]], "largest_force_eV_per_A": 0.026}, "run_times": ["structure search with the learned potential PET-MAD and D3 (23 atoms): 77 s on 16 vCPUs (AMD EPYC).", "r²SCAN+rVV10 potentials and edges of a bulk crystal in our DFT code (7 atoms): 10 s on 16 vCPUs (AMD EPYC).", "HSE06 band edges of a bulk crystal in our DFT code (7 atoms): 10 s on 16 vCPUs (AMD EPYC).", "r²SCAN+rVV10 relaxation of a slab in our DFT code, 3 runs (9 to 23 atoms): 22 to 61 s each on 16 vCPUs (AMD EPYC).", "r²SCAN+rVV10 single point of a slab in our DFT code, 3 runs (9 to 23 atoms): 13 to 100 s each on 16 vCPUs (AMD EPYC, Intel Xeon)."]}